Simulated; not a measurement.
{"title": "Ordered monolayers of R–COOH (R = undec-10-enyl) on bare monoclinic ZrO₂(-111)", "method": "Plane-wave PAW DFT in VASP 6.6.1, at 0 K with no vibrations. rev-vdW-DF2 relaxed the structures, and r²SCAN+rVV10, optB88-vdW and BEEF-vdW are single points on those. The three vdW-DFs use VASP's recommended PAW datasets at 500 eV, and r²SCAN+rVV10 harder ones at 600 eV. The single points have real-space projectors, a dipole correction and on a metal a finer mesh of k-points than the relaxations. Smearing is Gaussian, of 0.15 eV on a metal and otherwise 0.03, and energies are extrapolated to none. At each density, rigid molecules with extended chains were packed from random starts, the learned potential PET-MAD-S with D3 relaxed and varied the best of those, and DFT relaxed the lowest few. The free molecule is the lowest of up to four conformers, with its chain extended. A second search on the potential began from the lowest arrangements of the heads and their protons that it had found with ethyl tails.", "known_errors": "This kind of calculation missed our marks against measured monolayers, each of which was compared at its measured density, or else at the one with the lowest energy per molecule. For 33 layers the change of work function was off by 0.5 to 0.6 eV (69 to 87%, by the functional), mostly too negative, which is about as poor as guessing one value. Only 8 of those were measured from a clean face, and there rev-vdW-DF2 was off by 0.4 eV (56%). The tilts of 22 were off by 23° (109%), mostly too large. The thicknesses of 13 were off by 18%, and the densities of 18 by 19%, both mostly too small. The energies are unchecked. A second, harder search of 55 random layers found a packing over 0.1 eV lower for 3 of them, by up to 0.3 eV (16%). It moved their changes of work function, which depend strongly on the packing, by about 0.14 eV (12%) on average, and by up to 1.6 eV. Finer k-points moved 16 layers' energies by at most 0.02 eV (0.3% on average). The layer is a perfect crystal with at most three molecules in its cell, on a flat face. So small a cell can space the heads unevenly, which overstates a layer's crowding. A real layer has disordered chains, domains and pinholes, and may rebuild the face, as thiolates do on Cu, Ag and Au by binding adatoms. The search started from the stated form of the head, with acidic protons free to move, so another form may be lower. No barrier to forming the layer, or to its falling apart, was calculated. The energies leave out the entropy that a gas loses on binding, and any solvent, so they don't by themselves say which density forms. ", "face": {"name": "bare monoclinic ZrO₂(-111)", "made": "The slab was cut from the bulk crystal, with 3 trilayers, of which the lowest is held. Its back is bare and relaxed. It keeps the lattice constants of r²SCAN+rVV10, and was relaxed again in each layer's own cell."}, "molecule": {"formula": "C₁₂H₂₂O₂", "smiles": "OC(=O)CCCCCCCCCC=C", "R": "undec-10-enyl"}, "equation": "R–COOH → RCOO* + H*", "notation": "* marks what is on the face, and a negative energy is downhill from the clean face and the gas. The H* is on one of the face's anions. A tilt is from the face's normal, and the thickness runs from the clean face's highest atom to each molecule's highest, both other than H, and is averaged over the cell's molecules. The change of work function is that of the vacuum level over the face, against that under the slab. It leaves out band bending.", "layers": [{"molecules_per_nm²": 4.51, "area_per_molecule_Å²": 22.2, "molecules_in_the_cell": 2, "k_points": "3×3", "energy_of_the_equation_per_molecule_eV": {"rev-vdW-DF2": -2.67, "r²SCAN+rVV10": -2.91, "optB88-vdW": -3.16, "BEEF-vdW": -2.01}, "energy_per_area_in_rev-vdW-DF2_eV_per_nm²": -12.1, "change_of_work_function_eV": {"rev-vdW-DF2": -1.02, "r²SCAN+rVV10": -0.99, "optB88-vdW": -1.01, "BEEF-vdW": -0.91}, "tilt_of_each_tail_degrees": [43, 43], "thickness_Å": 12.3, "gauche_bonds_within_the_cell's_tails": 0, "each_molecule's_bonds_to_the_face_Å": ["O–Zr 2.26", "O–Zr 2.17, O–Zr 2.22"], "packings_relaxed_with_the_potential": 476, "DFT's_other_packings_above_it_eV_per_molecule": [0.16, 0.17]}, {"molecules_per_nm²": 2.25, "area_per_molecule_Å²": 44.3, "molecules_in_the_cell": 1, "k_points": "3×3", "energy_of_the_equation_per_molecule_eV": {"rev-vdW-DF2": -3.07, "r²SCAN+rVV10": -3.37, "optB88-vdW": -3.53, "BEEF-vdW": -2.56}, "energy_per_area_in_rev-vdW-DF2_eV_per_nm²": -6.9, "change_of_work_function_eV": {"rev-vdW-DF2": -1.13, "r²SCAN+rVV10": -1.13, "optB88-vdW": -1.13, "BEEF-vdW": -1.06}, "tilt_of_each_tail_degrees": [69], "thickness_Å": 6.8, "gauche_bonds_within_the_cell's_tails": 0, "each_molecule's_bonds_to_the_face_Å": ["O–Zr 2.20, O–Zr 2.27"], "packings_relaxed_with_the_potential": 236, "DFT's_other_packings_above_it_eV_per_molecule": [0.04, 0.05]}], "between_the_densities": {"molecules_per_nm²_with_the_lowest_energy_per_molecule": {"rev-vdW-DF2": 2.25, "r²SCAN+rVV10": 2.25, "optB88-vdW": 2.25, "BEEF-vdW": 2.25}, "one_density_is_within_0.05_eV_of_the_lowest_in_every_method": true, "energy_of_each_added_molecule_eV": {"from 2.25 to 4.51 per nm²": {"rev-vdW-DF2": -2.3, "r²SCAN+rVV10": -2.4, "optB88-vdW": -2.8, "BEEF-vdW": -1.5}}, "note": "An added molecule's energy is a small difference between two layers, which magnifies their errors several times."}, "structure_of_one_layer": {"molecules_per_nm²": 4.51, "cell_Å": [[6.32, 3.705, 0.0], [-5.65, 3.705, 0.0], [0.0, 0.0, 42.0]], "atoms_Å": ["O -3.97 3.23 1.00 held", "O 5.03 4.15 1.45 held", "O -1.21 4.24 1.54 held", "Zr -2.44 2.35 1.90 held", "O 2.58 4.36 1.93 held", "Zr 3.83 2.60 2.15 held", "Zr 0.66 3.83 2.43 held", "O 1.80 2.03 2.14 held", "Zr 0.59 0.35 2.43 held", "O 0.23 5.85 2.95 held", "O -0.56 2.26 3.15 held", "O -3.38 3.10 3.50 held", "O 3.77 2.97 4.14", "O 1.05 3.92 4.53", "O 0.24 0.31 4.75", "Zr -0.11 5.78 5.08", "O -1.40 4.17 5.22", "Zr -0.27 2.31 5.32", "Zr -3.36 3.57 5.51", "O -2.22 1.73 5.62", "Zr 2.82 3.85 5.78", "O 1.80 1.88 6.05", "O 1.67 5.69 6.31", "O 4.51 2.90 6.67", "O -0.23 2.78 7.38", "O -3.00 3.70 7.72", "O 2.46 3.74 7.92", "Zr 1.48 1.78 8.18", "O 0.19 0.19 8.30", "Zr 2.00 5.76 8.48", "Zr 4.55 3.37 8.71", "O 0.04 5.17 8.78", "Zr -1.25 3.56 9.03", "O -2.30 1.65 9.16", "O -2.44 5.45 9.51", "O 0.50 2.57 9.87", "O 4.24 -0.16 11.28", "C 3.58 0.48 12.18", "O 2.79 1.44 11.93", "C 3.78 0.10 13.63", "C 4.59 -1.16 13.94", "C 4.71 -1.38 15.45", "C 5.49 -2.63 15.86", "C 5.63 -2.80 17.37", "C 6.39 -4.07 17.78", "C 6.55 -4.23 19.29", "C 7.28 -5.52 19.69", "C 7.41 -5.72 21.20", "C 8.23 -6.92 21.56", "C 7.93 -7.81 22.52", "H 2.77 0.04 14.09", "H 4.25 0.98 14.12", "H 5.60 -1.07 13.50", "H 4.12 -2.03 13.46", "H 5.18 -0.49 15.91", "H 3.69 -1.44 15.90", "H 5.00 -3.53 15.43", "H 6.50 -2.60 15.40", "H 4.63 -2.81 17.84", "H 6.15 -1.92 17.79", "H 7.39 -4.07 17.30", "H 5.86 -4.95 17.37", "H 5.55 -4.21 19.77", "H 7.10 -3.36 19.71", "H 8.29 -5.52 19.24", "H 6.76 -6.39 19.24", "H 6.42 -5.79 21.67", "H 7.89 -4.81 21.62", "H 9.16 -7.05 20.99", "H 7.02 -7.72 23.11", "H 8.59 -8.65 22.74", "O -0.35 7.02 10.80", "C 0.75 6.60 11.27", "O 1.79 6.32 10.57", "C 0.88 6.41 12.76", "C 1.67 5.14 13.10", "C 1.78 4.91 14.61", "C 2.57 3.65 14.96", "C 2.70 3.44 16.47", "C 3.45 2.17 16.85", "C 3.61 2.00 18.36", "C 4.36 0.73 18.76", "C 4.58 0.61 20.27", "C 5.42 -0.57 20.66", "C 5.24 -1.33 21.75", "H -0.13 6.40 13.20", "H 1.40 7.30 13.16", "H 2.67 5.20 12.65", "H 1.18 4.27 12.62", "H 2.26 5.79 15.08", "H 0.77 4.85 15.05", "H 2.09 2.77 14.49", "H 3.58 3.71 14.51", "H 1.68 3.41 16.92", "H 3.20 4.31 16.92", "H 4.45 2.18 16.38", "H 2.93 1.29 16.43", "H 2.62 2.01 18.85", "H 4.15 2.88 18.77", "H 5.34 0.71 18.25", "H 3.81 -0.16 18.39", "H 3.61 0.59 20.80", "H 5.08 1.53 20.61", "H 6.27 -0.79 20.01", "H 4.42 -1.16 22.45", "H 5.91 -2.16 21.98", "H -2.66 5.43 10.58", "H 0.47 2.34 10.82"]}, "run_times": ["rev-vdW-DF2 relaxation of a molecule in VASP, with the learned potential PET-MAD-S choosing the steps, 4 runs (36 atoms): 355 to 685 s each on 32 vCPUs (AMD EPYC, Intel Xeon).", "single points of a molecule in VASP, in rev-vdW-DF2, optB88-vdW, BEEF-vdW (36 atoms): 365 s on 32 vCPUs (AMD EPYC).", "single points of a molecule in VASP, in r²SCAN+rVV10 (36 atoms): 386 s on 32 vCPUs (AMD EPYC).", "search over packings with the learned potential PET-MAD-S and D3, 6 runs (58 to 108 atoms): 564 to 1,845 s each on 32 vCPUs (AMD EPYC, Intel Xeon).", "rev-vdW-DF2 relaxation in VASP, with the learned potential PET-MAD-S choosing the steps, 6 runs (72 to 108 atoms): 444 to 937 s each on 32 vCPUs (AMD EPYC, Intel Xeon).", "rev-vdW-DF2 relaxation in VASP, with the learned potential PET-MAD-S choosing the steps, 3 runs (36 atoms): 517 to 1,044 s each on 16 vCPUs (AMD EPYC, Intel Xeon).", "single points in VASP, in rev-vdW-DF2, optB88-vdW, BEEF-vdW, 2 runs (72 to 108 atoms): 546 to 786 s each on 32 vCPUs (AMD EPYC).", "single points in VASP, in r²SCAN+rVV10, 3 runs (36 to 108 atoms): 869 to 1,352 s each on 32 vCPUs (AMD EPYC, Intel Xeon).", "single points in VASP, in rev-vdW-DF2, with spin, 2 runs (72 to 108 atoms): 401 to 651 s each on 32 vCPUs (AMD EPYC).", "single points in VASP, in rev-vdW-DF2, optB88-vdW, BEEF-vdW (36 atoms): 1,138 s on 16 vCPUs (AMD EPYC).", "search over packings with the learned potential PET-MAD-S and D3, 6 runs (47 to 72 atoms): 228 to 502 s each on 16 vCPUs (AMD EPYC, Intel Xeon)."]}